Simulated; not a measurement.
{"property": "local vibrational modes of a defect", "host": "bixbyite Sc₂O₃", "formula": "Sc2O3", "defect": "a vacancy of Sc paired with an interstitial H", "symbol": "v_Sc–H_i", "charge": "0", "space_group_of_the_host": "Ia-3", "series": ["Local modes of an interstitial H paired with another defect, in bixbyite Sc₂O₃", "Local modes of v_Sc–H_i in bixbyite Sc₂O₃, by charge", "Local modes of v_Sc–H_i(0) across hosts"], "method": "Every value is calculated by DFT, and not measured, in the plane-wave PAW program VASP 6.6.1, and is in the meta-GGA r²SCAN unless it's under another method's name. The cell has 80 sites, on the lattice of r²SCAN in our DFT code, with one mean-value k-point, a cutoff of 500 eV and the PAW files H_GW, O_GW_new and Sc_sv_GW. Each run began with a rough one in PBEsol. The form and spin that it starts from were the lowest at this charge in HSE06, in a search of many sites, shapes and spins in our DFT code, on an earlier build, in which this charge is stable for some Fermi levels. That leaves out states whose carrier spreads into the host's bands. Such a search misses a lower form in about 4% of cases. r²SCAN relaxed that start, and moved each light atom (H#2 and O#1) by ±0.02 Å along three axes. The other force constants began as the perfect supercell's in r²SCAN, with guessed springs for new bonds. Those that a local mode needs were then calculated, by further moves along it, until at least 95% of it lay along calculated moves. That analysis is by our own code. To compare methods, the screened hybrid HSE06 and the GGAs PBEsol and RPBE were each set to relax the defect in that cell, and to move it there along the highest of those modes, up to three (only the highest of a degenerate set), allowing for a small change in their shape. All keep that one lattice. Each method's own would change its values. A stretch's anharmonic levels solve Schrödinger's equation on r²SCAN's curve along that mode alone. That leaves out its coupling to bends, rotation and the neighbours' own motion, which matters most for H between two atoms or in a strong hydrogen bond. There is no dispersion term, spin–orbit coupling, temperature or zero-point expansion of the lattice.", "lab_check": "For modes of H, r²SCAN passed a check against 43 measured lines, mostly stretches, in Si, Ge, III–V and II–VI compounds and oxides. Taking the anharmonic fundamental where one is given, it was 3.3% off on average and 12% at worst, and its changes between defects in one host were 15% off, with the right sign in all 61 that were over 3%. Ten of those stretches have only a harmonic value, which was 5% too high on average. With the same anharmonic shifts, HSE06 was about 4% off (mostly too high), PBEsol 6% (mostly too low) and RPBE 3%. For modes of heavier atoms, r²SCAN passed a check against 45 measured lines in semiconductors, with none in an oxide. It found no mode for one. Its harmonic values of the rest were 2.0% off on average and 9% at worst, and its changes between defects in one host were 8% off, with the right sign in 269 of the 270 that were over 3%. HSE06 was about 2% off, and PBEsol and RPBE 3 to 4% too low. Over both H and heavier atoms, 45 isotope shifts were 4.6% off. Most of the measured lines were read in abstracts, reviews and tables, and no mode in a gap of the host's bands was among them.", "known_error": "In 95 defects in oxides, nitrides and other crystals with wide gaps, a cell of about twice this size changed local modes by 0.5% on average and 2.6% at most, but for one that relaxed otherwise. A 2×2×2 k-mesh changed those of about 120 defects by 0.2% on average and 3% at most. Harder PAW files at 950 eV changed 115 defects' modes by 0.5% on average and 7% at most. Moving every atom changed three defects' by at most 0.2%. A mode near a band's edge can count as local in one cell and not in another, and one can be missed if it's weakly localised, above all in a gap, or if it lies mostly on a displaced neighbour. Under 1,000 cm⁻¹ HSE06's values, which come from its forces, are now and then rough. ", "definitions": "A local mode here lies outside the perfect crystal's phonon bands (over 1% above their top, or in a gap and 2.5% clear of them), and has at least 30% of its kinetic energy on the light atoms and their neighbours. The defect's other atoms may have modes of their own, which are given apart, and only where they were calculated and lie over 2% above the bands. The point group is that of the atoms within about 3 Å of the defect, to 0.05 Å. Modes that it makes degenerate are given as one, at their mean, since the cell's shape and its k-points can split them, and can lower the point group too. Wavenumbers are harmonic unless they're called anharmonic, and are for each element's commonest isotope. Whether a mode shows in infrared absorption or Raman scattering isn't calculated. A light atom's force constants and own wavenumbers are with every other atom held, along its three principal axes, and aren't lines of a spectrum. Its quartiles are those of the wavenumbers among which its kinetic energy along that axis is shared once all atoms move. Inside the host's bands these are rough, since they rest mostly on the perfect crystal's force constants, and are no sharp lines. A small v is a vacancy.", "notes": ["In the search this charge was stable over less than 0.15 eV of Fermi levels in HSE06 and not stable in r²SCAN, so it may not occur in equilibrium."], "structure_in_r²SCAN": {"shape": "One H lies between the sites, with 1 O at 0.98 Å. A 6-fold site of Sc is empty, 1.22 Å from the H. Of the host's other atoms, these have drawn together: O–O from 2.84 to 1.50 Å. Of the host's other atoms, these have drawn apart: Sc–O from 2.16 to 2.93 Å.", "point_group": "C1", "atoms_Å": {"O#1": "0.000 0.000 0.000", "H#2": "2.219 -1.707 -2.767", "O#3": "2.812 -2.382 -3.159", "O#4": "-1.118 0.007 1.006", "Sc#5": "-0.471 -1.964 0.427", "Sc#6": "-0.191 1.107 -2.066", "Sc#7": "2.012 1.109 0.505", "O#8": "0.928 -0.256 -3.138"}, "largest_force_left_eV/Å": 0.01}, "electrons_in_r²SCAN": {"net_spin_μB": 0, "least_gap_within_one_spin_at_the_k_point_eV": 3.4, "energies_of_other_net_spins_above_it_unrelaxed_eV": {"2 μB": 3.39}}, "top_of_the_host's_phonon_bands_in_r²SCAN": "703 cm⁻¹, from the force constants of a perfect cell of 160 sites. Those lack the long-range field of the longest longitudinal optical waves, which may lie higher, or in a gap. Without that field a gap among the optical bands can also close, and a mode in it then isn't listed.", "local_modes": [{"r²SCAN_wavenumber_cm⁻¹": 3454, "degeneracy": 1, "lies": "391% above the host's phonon bands", "motion": "It mainly stretches O#3–H#2.", "shares_of_its_kinetic_energy": {"H#2": 0.94, "O#3": 0.06}, "moves_for_a_longest_of_1": {"H#2": "-0.59 0.68 0.43", "O#3": "0.04 -0.04 -0.03"}, "changes_of_bonds_with_those_moves": {"H#2–O#3": 1.06}, "direction_of_H#2's_move": "10° from a ⟨111⟩ direction", "isotopes_in_r²SCAN": [{"change": "D in place of H at H#2", "wavenumber_cm⁻¹": 2516, "shift_cm⁻¹": -938.2, "ratio_of_H's_to_D's": 1.373}, {"change": "¹⁸O in place of ¹⁶O at O#3", "wavenumber_cm⁻¹": 3443, "shift_cm⁻¹": -11.4}], "anharmonic_in_r²SCAN": {"fundamental_cm⁻¹": "not given, as the stretch pulls on the neighbours too hard for one coordinate to describe it, which makes its harmonic value rough too", "change_in_O#3–H#2_in_Å_and_energy_in_eV": ["-0.258 2.888", "-0.129 0.487", "0.000 0.000", "0.129 0.253", "0.258 0.747", "0.387 1.242", "0.516 1.640"]}, "by_method_cm⁻¹": {"r²SCAN": 3454, "HSE06": 3535, "PBEsol": 3223, "RPBE": 3306}, "methods'_range_as_%_of_their_mean": 9.2}, {"r²SCAN_wavenumber_cm⁻¹": 889, "degeneracy": 1, "lies": "26% above the host's phonon bands", "motion": "H#2 moves across its bond to O#3: a bend, or wag.", "shares_of_its_kinetic_energy": {"H#2": 0.94, "O#3": 0.04}, "moves_for_a_longest_of_1": {"H#2": "-0.74 -0.67 0.04"}, "direction_of_H#2's_move": "4° from a ⟨110⟩ direction", "isotopes_in_r²SCAN": [{"change": "D in place of H at H#2", "no_value": "It then mixes with other modes, or no longer counts as local."}, {"change": "¹⁸O in place of ¹⁶O at O#3", "wavenumber_cm⁻¹": 887, "shift_cm⁻¹": -1.7}], "by_method_cm⁻¹": {"r²SCAN": 889, "HSE06": 920, "PBEsol": 912, "RPBE": 913}, "methods'_range_as_%_of_their_mean": 3.5}, {"r²SCAN_wavenumber_cm⁻¹": 829, "degeneracy": 1, "lies": "18% above the host's phonon bands", "motion": "It mainly stretches O#4–O#1.", "shares_of_its_kinetic_energy": {"O#4": 0.5, "O#1": 0.49}, "moves_for_a_longest_of_1": {"O#1": "0.73 0.13 -0.66", "H#2": "0.10 0.07 0.03", "O#4": "-0.74 0.14 0.66"}, "changes_of_bonds_with_those_moves": {"O#1–O#4": 1.97, "O#1–Sc#5": 0.47, "O#1–Sc#6": -0.59, "O#1–Sc#7": -0.55}, "direction_of_O#1's_move": "8° from a ⟨110⟩ direction", "isotopes_in_r²SCAN": [{"change": "¹⁸O in place of ¹⁶O at O#1", "wavenumber_cm⁻¹": 806, "shift_cm⁻¹": -22.7}, {"change": "¹⁸O in place of ¹⁶O at O#4", "wavenumber_cm⁻¹": 806, "shift_cm⁻¹": -23.0}], "by_method_cm⁻¹": {"r²SCAN": 829, "HSE06": 923, "PBEsol": 829, "RPBE": 796}, "methods'_range_as_%_of_their_mean": 15.0}, {"r²SCAN_wavenumber_cm⁻¹": 739, "degeneracy": 1, "lies": "5% above the host's phonon bands, but so near them that the longest longitudinal optical waves, which the cell lacks, may reach it", "motion": "H#2 moves across its bond to O#3: a bend, or wag.", "shares_of_its_kinetic_energy": {"H#2": 0.59, "O#3": 0.07, "O#8": 0.04}, "moves_for_a_longest_of_1": {"H#2": "-0.31 0.26 -0.91", "O#3": "0.04 -0.05 0.07", "O#8": "-0.04 0.04 0.02"}, "direction_of_H#2's_move": "24° from a ⟨100⟩ direction", "isotopes_in_r²SCAN": [{"change": "D in place of H at H#2", "no_value": "It then mixes with other modes, or no longer counts as local."}, {"change": "¹⁸O in place of ¹⁶O at O#3", "wavenumber_cm⁻¹": 736, "shift_cm⁻¹": -2.9}]}], "light_atoms_in_r²SCAN": [{"atom": "H#2", "neighbours_Å": {"O#3": 0.981}, "nearest_N_O_or_F_that_it_faces": "O#8, at 1.98 Å from it and 2.84 Å from O#3, with an angle of 146° at the H", "principal_axes": [{"axis": "-0.59 0.68 0.43", "force_constant_eV/Å²": 41.6, "own_wavenumber_cm⁻¹": 3351, "quartiles_cm⁻¹": [3450, 3450, 3450]}, {"axis": "0.74 0.67 -0.03", "force_constant_eV/Å²": 2.79, "own_wavenumber_cm⁻¹": 868, "quartiles_cm⁻¹": [890, 890, 890]}, {"axis": "0.31 -0.30 0.90", "force_constant_eV/Å²": 1.65, "own_wavenumber_cm⁻¹": 667, "quartiles_cm⁻¹": [660, 740, 740]}], "harmonic_zero_point_energy_saved_by_D_meV": 86}, {"atom": "O#1", "neighbours_Å": {"O#4": 1.504, "Sc#5": 2.064, "Sc#6": 2.351, "Sc#7": 2.352}, "principal_axes": [{"axis": "-0.71 -0.28 0.64", "force_constant_eV/Å²": 22.2, "own_wavenumber_cm⁻¹": 614, "quartiles_cm⁻¹": [210, 530, 830]}, {"axis": "-0.24 0.96 0.15", "force_constant_eV/Å²": 11.7, "own_wavenumber_cm⁻¹": 446, "quartiles_cm⁻¹": [300, 480, 520]}, {"axis": "-0.66 -0.05 -0.75", "force_constant_eV/Å²": 4.87, "own_wavenumber_cm⁻¹": 288, "quartiles_cm⁻¹": [250, 270, 300]}]}], "bonds_by_method_Å": {"H#2–O#3": {"r²SCAN": 0.981, "HSE06": 0.977, "PBEsol": 1.0, "RPBE": 0.99}, "H#2···O#8": {"r²SCAN": 1.977, "HSE06": 1.994, "PBEsol": 1.913, "RPBE": 1.885}, "O#1–O#4": {"r²SCAN": 1.504, "HSE06": 1.47, "PBEsol": 1.492, "RPBE": 1.514}}, "host_crystal": {"primitive_cell_Å": ["4.9169 4.9169 4.9169", "4.9169 -4.9169 -4.9169", "-4.9169 4.9169 -4.9169"], "supercell_matrices": {"80 sites": [[1, 0, 1], [0, 1, 1], [-1, -1, 0]]}}, "run_times": ["r²SCAN relaxation, force constants and local modes, in VASP, in the small cell (80 atoms): 2,965 s on 16 vCPUs (Intel Xeon).", "HSE06 relaxation and displacements, in VASP, in the small cell (80 atoms): 4,467 s on 32 vCPUs (AMD EPYC).", "PBEsol relaxation and displacements, in VASP, in the small cell (80 atoms): 743 s on 16 vCPUs (AMD EPYC).", "RPBE relaxation and displacements, in VASP, in the small cell (80 atoms): 1,058 s on 16 vCPUs (Intel Xeon).", "r²SCAN single point at another spin, in VASP, in the small cell (80 atoms): 568 s on 16 vCPUs (Intel Xeon)."]}